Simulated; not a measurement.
{"formula": "Ti2Rh5GaB2", "space_group": "P4/mbm", "property": "Bader charges", "method": {"name": "r²SCAN, with Bader's analysis of the density", "program": "our DFT code", "known_error": "In our tests on over 100 crystals, our DFT code's and VASP's mean charges of an element differed by 0.01 e in the median, and by about 0.3 e at most, in perchlorates, where our DFT code's match a calculation with all the electrons."}, "notes": ["Sites are numbered by element in the order of the structure's list, and are given only where an element's atoms differ by 0.05 e or more.", "A Bader charge is not an oxidation state: in a salt it's usually smaller, and in an alloy it also counts how the atoms share the space.", "Our own script averages the atoms' charges, and gives any maximum of the density on a bond between two like atoms of a non-metal or metalloid to those atoms.", "Electrons between the atoms, as in an electride, count as an atom's unless the density has a maximum there."], "caution": "The crystal's structure or ground state is in some doubt; see the notes after the results.", "values": {"mean_charges_e": {"Ti": 1.54, "Rh": -0.67, "Ga": 0.48, "B": -0.09}, "charges_of_unlike_sites_e": {"Rh1": -0.61, "Rh2": -0.69}, "mean_basin_volumes_Å3": {"Ti": 9.8, "Rh": 16.1, "Ga": 11.4, "B": 7.1}}, "structure": {"cell": {"a": 9.112, "c": 3.026}, "sites": [["Ti", "4g", 0.1748, 0.6748, 0], ["Rh", "2c", 0, 0.5, 0.5], ["Rh", "8j", 0.0718, 0.2151, 0.5], ["Ga", "2a", 0, 0, 0], ["B", "4g", 0.3748, 0.8748, 0]], "relaxed_in": "r²SCAN", "starting_structure": "a guess, made by putting other elements into a known structure and scaling its cell"}, "ground_state": {"method": "r²SCAN", "program": "our DFT code", "energy_above_hull_meV_per_atom": 19, "magnetic_order": "antiferromagnetic", "kind_of_order_is_decided_in_this_method": false}, "notes_on_the_results": {"notes": ["The remaining notes are on the crystal's structure and ground state.", "The magnetic order is undecided, since the lowest states are too close to rank with confidence. DFT often gives a metal weak moments that the real one lacks, so this one's may not be real."]}, "run_times": {"this_property": ["Our DFT code, r²SCAN single point with Bader charges (20 atoms, 352 k-points, spin-polarised): 97 s on 16 vCPUs (AMD EPYC)."]}}